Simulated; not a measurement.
{"series": "Thermal ALD on Mo(111) with B2H6", "what_changes": "the metal's precursor", "about": "These values are gathered from the members' own records, and the series may have further members that aren't given here. A pair of members is compared in the methods that have both. The methods disagree on it if two put it in opposite orders, each by more than any stated margin, and it's otherwise too close to tell if one is within that margin. Signs are counted likewise. A percentage is null where the mean size is within the margin. Agreement between methods doesn't show that they're right.", "quantities": [{"quantity": "the lowest temperature at which the film grows, limited or not, in K", "methods_and_checks": ["Our own mean-field simulations of thermal ALD on one face of the film, every 25 °C from 50 to 650 °C, with rate constants from plane-wave DFT: rev-vdW-DF2's structures and vibrations, and each functional's single points. Doses are 10 Pa of the precursor for 2 s and 100 Pa of each co-reactant for 10 s. optB88-vdW is close kin to rev-vdW-DF2, and RPBE has no dispersion, which can give a molecule a false barrier to landing. The model has only the film's own surface and buries free carbon only where a quantity says so, so it can miss the decomposition that ends a real window. It assumes that by-products never return, so that an uphill cycle can run, that a dose of Si or B limits itself, and that just one layer of a compound film can react in a cycle, and mixes freely. It also assumes that H and a co-reactant's own species don't crowd the precursor's, though in DFT's layers they do. Many windows rest on that, so a note gives rev-vdW-DF2's value with shared crowding where it differs. Each cycle has its own list of steps, whose choice can change a carbon-bearing precursor's growth hundreds of times, and decide whether there is any. A full layer can jam, since a step's products need their whole size in it, which can give a false lack of growth. Growth can be very sensitive to those sizes: making one residue 7% smaller cut one cycle's a hundredfold, and giving fragments that differ only in H their own sizes, in place of one, moved some onsets by over 200 K, in several functionals alike. Growth counts as the film's where it's near its composition, the precursor doesn't go on depositing with its residues, and no one foreign solid stays favoured, with over one atom a nm² of its foreign elements on the face, through all the doses (in unlimited growth, the precursor's) of the last cycle, or of most of the last ones where they swing. One usually is after some dose, so a real film may be impure. Growth doesn't count as self-limited where a longer dose of the precursor, or of a co-reactant with Al or Zn, was found to raise the deposit steeply, to several layers. All four functionals put every checked deposition from a halide, a carbonyl or RuO4 too far uphill, by about half of its enthalpy's mean size, so a lack of growth, or etching, may be false even where they agree. This model missed our pass mark against published processes (70% of each outcome right, and temperatures within 50 K, better than guessing their median and 75% in order). So did an earlier version, whose cases guided its changes. It ran at its own doses, on flat faces, and is fitted to no case, but wasn't built blind to any. Growth counted, self-limited or not, at any temperature that the paper tried, unless one foreign solid stayed favoured. The figures are rev-vdW-DF2's. Its new cases are too few for a pass. Of 6 processes that grew the metal, it grew it in 3, but all of those are just old cases with one more dose. In 6 that grew an oxide or a nitride, it grew no metal, but nothing else either. For 7 precursors, its temperatures of decomposition were a mean 219 K from the published ones (42% of the absolute temperature; +162 K with its sign), or 120 K (23%; +40 K) if their carbon can become graphite, against 85 K for guessing their median. Many of the published ones are only upper bounds, and one is disputed. On the old cases, which are no test of the changes, it grew the metal in 19 of the 24 that did (RPBE in 4, and rev-vdW-DF2 in 2 if every adsorbate crowds every other), and wrongly in 3 of the 11 that didn't. It was off by 78 K (16%; +58 K) in 18 lowest reported temperatures of growth, against 47 K for guessing, and by 267 K (50%; +255 K) in 8 of decomposition, or 126 K (24%; +37 K) with graphite, against 86 K. Temperatures outside 50 to 650 °C count as those ends, and without graphite 9 of the 15 precursors didn't decompose below 650 °C. Most of the processes that grew the metal burn the ligands of Ru, Rh or Ir, and none confirms the model's growth from a chloride, or of a silicide or an aluminide. The model also missed our pass mark on published processes for Co, Cu, Ni, Pt, W and four nitrides, with no silicide or aluminide among them. They were listed beforehand, but the model was then changed after runs on closely related cycles, and a few weren't calculated. In rev-vdW-DF2 it grew the metal in 13 of 15 that did (7 if every adsorbate crowds every other, and 4 in RPBE), though two of those were only a Cu precursor's own decomposition. The count stayed at 13 until more of nitrogen's steps were added, which made it 14, but that came after these results had been seen, so the gain is no test. It grew the metal in just 2 of 12 more that had been set aside as poorer tests. It grew a conducting nitride in 2 of 10 that did, and only from 450 °C. Of 28 that gave an oxide, another nitride or nothing, it wrongly grew the conductor in 11 (4 with that crowding), and nothing in 14. With O₂ or O₃ as the only co-reactant, all 12 processes of Co, Cu, Ni and W really gave oxides, but it gave the metal in 7. It was off by a mean 122 K (23% of the absolute temperature; +89 K with its sign) in 11 lowest reported temperatures of growth, most of all on the nitrides, against 79 K for guessing their median. In 11 temperatures of decomposition, many only bounds and none on Cu or Ni, it was off by 264 K (51%; +264 K), or 135 K (26%; +84 K) with graphite, against 66 K. Those figures count as 650 °C the 2 that didn't grow below that, and the 7 that didn't decompose (1 with graphite)."], "members": [{"member": "Mo((CH3)3CN)2(N(CH3)2)2", "note": "None up to 923 K in rev-vdW-DF2, r²SCAN+rVV10, optB88-vdW and RPBE. The precursor's carbon has no sink in the model's main runs, so any that stays shuts the face, and limits the growth by assumption. A lack of deposition by the precursor alone, or a window's upper end, is therefore no sign that it's stable. In the other limit, if its carbon can also become graphite with no barrier, which may be too easy, the precursor alone first goes on depositing at 225 °C in rev-vdW-DF2. Only bare C atoms and chains become graphite, so any other fragments can jam the face, and delay that by over 100 K. Near or below the simulated amounts of B*, DFT's layers rebuild the face or react, so their saturation is unsure, and a real face may go on reacting."}, {"member": "Mo(N(CH3)2)4", "note": "None up to 923 K in rev-vdW-DF2, r²SCAN+rVV10, optB88-vdW and RPBE. The precursor's carbon has no sink in the model's main runs, so any that stays shuts the face, and limits the growth by assumption. A lack of deposition by the precursor alone, or a window's upper end, is therefore no sign that it's stable. In the other limit, if its carbon can also become graphite with no barrier, which may be too easy, the precursor alone first goes on depositing at 225 °C in rev-vdW-DF2. Only bare C atoms and chains become graphite, so any other fragments can jam the face, and delay that by over 100 K. Near or below the simulated amounts of B*, DFT's layers rebuild the face or react, so their saturation is unsure, and a real face may go on reacting."}, {"member": "MoCl4", "note": "With shared crowding, 623 K. The cycles already deposit from 473 K in rev-vdW-DF2 (solid MoB2), 498 K in r²SCAN+rVV10 (solid MoB2), 448 K in optB88-vdW (solid MoB2) and 473 K in RPBE (solid MoB2), and only the favouring of that solid keeps this from counting. How much of it would form wasn't calculated. At 375 °C rev-vdW-DF2 favours solid MoCl2 after MoCl4, by 0.07 eV an atom; and B after B2H6, by 2.14 eV an atom. The model keeps such atoms on top, for another dose to remove, so a real film may be less pure, or that solid. MoCl3 leaves as fast as its vapour pressure in the model allows at 350 to 425 °C in r²SCAN+rVV10. That rate is an upper bound, and the pressure can be several powers of ten off, so any etching, onset or end of growth there is unsure. Near or below the simulated amounts of B*, DFT's layers rebuild the face or react, so their saturation is unsure, and a real face may go on reacting.", "rev-vdW-DF2": 598.0, "r²SCAN+rVV10": 723.0, "optB88-vdW": 598.0, "RPBE": 623.0}, {"member": "MoCl5", "note": "None up to 923 K in rev-vdW-DF2, r²SCAN+rVV10, optB88-vdW and RPBE. MoCl4 leaves as fast as its vapour pressure in the model allows at 75 °C in optB88-vdW. That rate is an upper bound, and the pressure can be several powers of ten off, so any etching, onset or end of growth there is unsure. Near or below the simulated amounts of B*, DFT's layers rebuild the face or react, so their saturation is unsure, and a real face may go on reacting."}, {"member": "MoF6", "note": "None up to 923 K in rev-vdW-DF2, r²SCAN+rVV10, optB88-vdW and RPBE. MoF5 leaves as fast as its vapour pressure in the model allows at 50 °C in r²SCAN+rVV10. That rate is an upper bound, and the pressure can be several powers of ten off, so any etching, onset or end of growth there is unsure. At 75 °C in RPBE the cycles don't settle, but swing, and their mean is given. Such swings need the model's uniform layer, and may not be real. Near or below the simulated amounts of B* and F*, DFT's layers rebuild the face or react, so their saturation is unsure, and a real face may go on reacting."}, {"member": "MoO2(acac)2", "note": "None up to 923 K in rev-vdW-DF2, r²SCAN+rVV10, optB88-vdW and RPBE. As the precursor lands, a ligand already lets go of much of its hold on the metal, so its binding includes that, and its first barriers aren't those of the whole molecule. Whether a search finds such a form is partly chance, and can make similar precursors' binding differ by over 2 eV. The precursor's carbon has no sink in the model's main runs, so any that stays shuts the face, and limits the growth by assumption. A lack of deposition by the precursor alone, or a window's upper end, is therefore no sign that it's stable. In the other limit, if its carbon can also become graphite with no barrier, which may be too easy, the precursor alone first goes on depositing at 475 °C in rev-vdW-DF2. Only bare C atoms and chains become graphite, so any other fragments can jam the face, and delay that by over 100 K. Near or below the simulated amounts of B*, DFT's layers rebuild the face or react, so their saturation is unsure, and a real face may go on reacting."}, {"member": "MoO2Br2", "note": "None up to 923 K in rev-vdW-DF2, r²SCAN+rVV10, optB88-vdW and RPBE. MoO2Br leaves as fast as its vapour pressure in the model allows at 525 to 550 °C in r²SCAN+rVV10; 500 to 525 °C in optB88-vdW. That rate is an upper bound, and the pressure can be several powers of ten off, so any etching, onset or end of growth there is unsure. In rev-vdW-DF2 at 250 to 650 °C the cycles leave over 1.5 units of adsorbed oxide on each nm². Its crowding is from DFT's layers, which from 5 or 6 units a nm² are two storeys of linked oxide, so a real face may go on oxidising. Those curves are unsure among O*, and any oxyhalides keep their footprints. Near or below the simulated amounts of B*, DFT's layers rebuild the face or react, so their saturation is unsure, and a real face may go on reacting."}, {"member": "MoO2Cl2", "note": "None up to 923 K in rev-vdW-DF2, r²SCAN+rVV10, optB88-vdW and RPBE. MoO2Cl or MoO3 leaves as fast as its vapour pressure in the model allows at 450 and 625 to 650 °C in rev-vdW-DF2; 500 to 550 °C in r²SCAN+rVV10; 475 to 550 °C in optB88-vdW. That rate is an upper bound, and the pressure can be several powers of ten off, so any etching, onset or end of growth there is unsure. In rev-vdW-DF2 at 125 to 650 °C the cycles leave over 1.5 units of adsorbed oxide on each nm². Its crowding is from DFT's layers, which from 5 or 6 units a nm² are two storeys of linked oxide, so a real face may go on oxidising. Those curves are unsure among O*, and any oxyhalides keep their footprints. Near or below the simulated amounts of B*, DFT's layers rebuild the face or react, so their saturation is unsure, and a real face may go on reacting."}, {"member": "MoO2I2", "note": "None up to 923 K in rev-vdW-DF2, r²SCAN+rVV10, optB88-vdW and RPBE. MoO2I or MoO3 leaves as fast as its vapour pressure in the model allows at 550 and 625 to 650 °C in rev-vdW-DF2; 550 to 650 °C in optB88-vdW. That rate is an upper bound, and the pressure can be several powers of ten off, so any etching, onset or end of growth there is unsure. In rev-vdW-DF2 MoO2I2's dose is over 10,000 times its vapour pressure at 50 to 75 °C, so it would probably just condense there. The model doesn't let it, so any growth there may be false. In rev-vdW-DF2 at 225 to 650 °C the cycles leave over 1.5 units of adsorbed oxide on each nm². Its crowding is from DFT's layers, which from 5 or 6 units a nm² are two storeys of linked oxide, so a real face may go on oxidising. Those curves are unsure among O*, and any oxyhalides keep their footprints. Near or below the simulated amounts of B*, DFT's layers rebuild the face or react, so their saturation is unsure, and a real face may go on reacting."}, {"member": "MoOCl4", "note": "None up to 923 K in r²SCAN+rVV10 and RPBE. With shared crowding, none. The cycles already deposit from 473 K in rev-vdW-DF2 (solid MoB), 448 K in optB88-vdW (solid MoB2) and 448 K in RPBE (solid MoB), and only the favouring of that solid keeps this from counting. How much of it would form wasn't calculated. At 350 °C rev-vdW-DF2 favours solid MoCl2 after MoOCl4, by 0.20 eV an atom; and B after B2H6, by 2.06 eV an atom. The model keeps such atoms on top, for another dose to remove, so a real film may be less pure, or that solid. Near or below the simulated amounts of B*, DFT's layers rebuild the face or react, so their saturation is unsure, and a real face may go on reacting.", "rev-vdW-DF2": 573.0, "optB88-vdW": 573.0}], "agreement": {"margin": 25.0, "all methods but RPBE": {"on_each_member's_sign": {"agree": 2, "disagree": 0}, "on_each_pair's_order": {"agree": 0, "disagree": 0, "too_close_to_tell": 1}}, "all methods": {"on_each_member's_sign": {"agree": 2, "disagree": 0}, "on_each_pair's_order": {"agree": 0, "disagree": 0, "too_close_to_tell": 1}}, "optB88-vdW against rev-vdW-DF2": {"on_each_member's_sign": {"agree": 2, "disagree": 0}, "on_each_pair's_order": {"agree": 0, "disagree": 0, "too_close_to_tell": 1}, "mean_difference": 0.0, "mean_absolute_difference_as_percent_of_the_mean_size": 0.0, "mean_absolute_difference_in_changes_between_members_as_percent_of_their_mean_size": null}}}, {"quantity": "the lowest temperature at which the precursor by itself goes on depositing its metal, or a carbide, nitride, oxide or phosphide of it, in K", "methods_and_checks": ["Our own mean-field simulations of thermal ALD on one face of the film, every 25 °C from 50 to 650 °C, with rate constants from plane-wave DFT: rev-vdW-DF2's structures and vibrations, and each functional's single points. Doses are 10 Pa of the precursor for 2 s and 100 Pa of each co-reactant for 10 s. optB88-vdW is close kin to rev-vdW-DF2, and RPBE has no dispersion, which can give a molecule a false barrier to landing. The model has only the film's own surface and buries free carbon only where a quantity says so, so it can miss the decomposition that ends a real window. It assumes that by-products never return, so that an uphill cycle can run, that a dose of Si or B limits itself, and that just one layer of a compound film can react in a cycle, and mixes freely. It also assumes that H and a co-reactant's own species don't crowd the precursor's, though in DFT's layers they do. Many windows rest on that, so a note gives rev-vdW-DF2's value with shared crowding where it differs. Each cycle has its own list of steps, whose choice can change a carbon-bearing precursor's growth hundreds of times, and decide whether there is any. A full layer can jam, since a step's products need their whole size in it, which can give a false lack of growth. Growth can be very sensitive to those sizes: making one residue 7% smaller cut one cycle's a hundredfold, and giving fragments that differ only in H their own sizes, in place of one, moved some onsets by over 200 K, in several functionals alike. Growth counts as the film's where it's near its composition, the precursor doesn't go on depositing with its residues, and no one foreign solid stays favoured, with over one atom a nm² of its foreign elements on the face, through all the doses (in unlimited growth, the precursor's) of the last cycle, or of most of the last ones where they swing. One usually is after some dose, so a real film may be impure. Growth doesn't count as self-limited where a longer dose of the precursor, or of a co-reactant with Al or Zn, was found to raise the deposit steeply, to several layers. All four functionals put every checked deposition from a halide, a carbonyl or RuO4 too far uphill, by about half of its enthalpy's mean size, so a lack of growth, or etching, may be false even where they agree. This model missed our pass mark against published processes (70% of each outcome right, and temperatures within 50 K, better than guessing their median and 75% in order). So did an earlier version, whose cases guided its changes. It ran at its own doses, on flat faces, and is fitted to no case, but wasn't built blind to any. Growth counted, self-limited or not, at any temperature that the paper tried, unless one foreign solid stayed favoured. The figures are rev-vdW-DF2's. Its new cases are too few for a pass. Of 6 processes that grew the metal, it grew it in 3, but all of those are just old cases with one more dose. In 6 that grew an oxide or a nitride, it grew no metal, but nothing else either. For 7 precursors, its temperatures of decomposition were a mean 219 K from the published ones (42% of the absolute temperature; +162 K with its sign), or 120 K (23%; +40 K) if their carbon can become graphite, against 85 K for guessing their median. Many of the published ones are only upper bounds, and one is disputed. On the old cases, which are no test of the changes, it grew the metal in 19 of the 24 that did (RPBE in 4, and rev-vdW-DF2 in 2 if every adsorbate crowds every other), and wrongly in 3 of the 11 that didn't. It was off by 78 K (16%; +58 K) in 18 lowest reported temperatures of growth, against 47 K for guessing, and by 267 K (50%; +255 K) in 8 of decomposition, or 126 K (24%; +37 K) with graphite, against 86 K. Temperatures outside 50 to 650 °C count as those ends, and without graphite 9 of the 15 precursors didn't decompose below 650 °C. Most of the processes that grew the metal burn the ligands of Ru, Rh or Ir, and none confirms the model's growth from a chloride, or of a silicide or an aluminide. The model also missed our pass mark on published processes for Co, Cu, Ni, Pt, W and four nitrides, with no silicide or aluminide among them. They were listed beforehand, but the model was then changed after runs on closely related cycles, and a few weren't calculated. In rev-vdW-DF2 it grew the metal in 13 of 15 that did (7 if every adsorbate crowds every other, and 4 in RPBE), though two of those were only a Cu precursor's own decomposition. The count stayed at 13 until more of nitrogen's steps were added, which made it 14, but that came after these results had been seen, so the gain is no test. It grew the metal in just 2 of 12 more that had been set aside as poorer tests. It grew a conducting nitride in 2 of 10 that did, and only from 450 °C. Of 28 that gave an oxide, another nitride or nothing, it wrongly grew the conductor in 11 (4 with that crowding), and nothing in 14. With O₂ or O₃ as the only co-reactant, all 12 processes of Co, Cu, Ni and W really gave oxides, but it gave the metal in 7. It was off by a mean 122 K (23% of the absolute temperature; +89 K with its sign) in 11 lowest reported temperatures of growth, most of all on the nitrides, against 79 K for guessing their median. In 11 temperatures of decomposition, many only bounds and none on Cu or Ni, it was off by 264 K (51%; +264 K), or 135 K (26%; +84 K) with graphite, against 66 K. Those figures count as 650 °C the 2 that didn't grow below that, and the 7 that didn't decompose (1 with graphite)."], "members": [{"member": "Mo((CH3)3CN)2(N(CH3)2)2", "note": "No temperature can be given in rev-vdW-DF2, r²SCAN+rVV10, optB88-vdW and RPBE. With shared crowding, 498 K. The precursor's carbon has no sink in the model's main runs, so any that stays shuts the face, and limits the growth by assumption. A lack of deposition by the precursor alone, or a window's upper end, is therefore no sign that it's stable. In the other limit, if its carbon can also become graphite with no barrier, which may be too easy, the precursor alone first goes on depositing at 225 °C in rev-vdW-DF2. Only bare C atoms and chains become graphite, so any other fragments can jam the face, and delay that by over 100 K."}, {"member": "Mo(N(CH3)2)4", "note": "No temperature can be given in rev-vdW-DF2, r²SCAN+rVV10, optB88-vdW and RPBE. With shared crowding, 448 K. The precursor's carbon has no sink in the model's main runs, so any that stays shuts the face, and limits the growth by assumption. A lack of deposition by the precursor alone, or a window's upper end, is therefore no sign that it's stable. In the other limit, if its carbon can also become graphite with no barrier, which may be too easy, the precursor alone first goes on depositing at 225 °C in rev-vdW-DF2. Only bare C atoms and chains become graphite, so any other fragments can jam the face, and delay that by over 100 K."}, {"member": "MoCl4", "note": "None up to 923 K in rev-vdW-DF2, r²SCAN+rVV10, optB88-vdW and RPBE."}, {"member": "MoCl5", "note": "None up to 923 K in rev-vdW-DF2, r²SCAN+rVV10, optB88-vdW and RPBE."}, {"member": "MoF6", "note": "None up to 923 K in rev-vdW-DF2, r²SCAN+rVV10, optB88-vdW and RPBE. Near or below the simulated amounts of F*, DFT's layers rebuild the face or react, so their saturation is unsure, and a real face may go on reacting."}, {"member": "MoO2(acac)2", "note": "No temperature can be given in rev-vdW-DF2, r²SCAN+rVV10, optB88-vdW and RPBE. As the precursor lands, a ligand already lets go of much of its hold on the metal, so its binding includes that, and its first barriers aren't those of the whole molecule. Whether a search finds such a form is partly chance, and can make similar precursors' binding differ by over 2 eV. The precursor's carbon has no sink in the model's main runs, so any that stays shuts the face, and limits the growth by assumption. A lack of deposition by the precursor alone, or a window's upper end, is therefore no sign that it's stable. In the other limit, if its carbon can also become graphite with no barrier, which may be too easy, the precursor alone first goes on depositing at 475 °C in rev-vdW-DF2. Only bare C atoms and chains become graphite, so any other fragments can jam the face, and delay that by over 100 K."}, {"member": "MoO2Br2", "note": "None up to 923 K in RPBE. MoO2Br leaves as fast as its vapour pressure in the model allows at 525 to 550 °C in r²SCAN+rVV10; 500 to 525 °C in optB88-vdW. That rate is an upper bound, and the pressure can be several powers of ten off, so any etching, onset or end of growth there is unsure. In rev-vdW-DF2 at 250 to 650 °C the cycles leave over 1.5 units of adsorbed oxide on each nm². Its crowding is from DFT's layers, which from 5 or 6 units a nm² are two storeys of linked oxide, so a real face may go on oxidising. Those curves are unsure among O*, and any oxyhalides keep their footprints. ", "rev-vdW-DF2": 748.0, "r²SCAN+rVV10": 898.0, "optB88-vdW": 773.0}, {"member": "MoO2Cl2", "note": "None up to 923 K in rev-vdW-DF2, r²SCAN+rVV10, optB88-vdW and RPBE. MoO2Cl leaves as fast as its vapour pressure in the model allows at 500 °C in r²SCAN+rVV10. That rate is an upper bound, and the pressure can be several powers of ten off, so any etching, onset or end of growth there is unsure. In rev-vdW-DF2 at 125 to 650 °C the cycles leave over 1.5 units of adsorbed oxide on each nm². Its crowding is from DFT's layers, which from 5 or 6 units a nm² are two storeys of linked oxide, so a real face may go on oxidising. Those curves are unsure among O*, and any oxyhalides keep their footprints. "}, {"member": "MoO2I2", "note": "None up to 923 K in RPBE. MoO2I or MoO3 leaves as fast as its vapour pressure in the model allows at 550 and 650 °C in rev-vdW-DF2; 550 to 650 °C in optB88-vdW. That rate is an upper bound, and the pressure can be several powers of ten off, so any etching, onset or end of growth there is unsure. In rev-vdW-DF2 MoO2I2's dose is over 10,000 times its vapour pressure at 50 to 75 °C, so it would probably just condense there. The model doesn't let it, so any growth there may be false. In rev-vdW-DF2 at 225 to 650 °C the cycles leave over 1.5 units of adsorbed oxide on each nm². Its crowding is from DFT's layers, which from 5 or 6 units a nm² are two storeys of linked oxide, so a real face may go on oxidising. Those curves are unsure among O*, and any oxyhalides keep their footprints. ", "rev-vdW-DF2": 523.0, "r²SCAN+rVV10": 573.0, "optB88-vdW": 498.0}, {"member": "MoOCl4", "note": "None up to 923 K in rev-vdW-DF2, r²SCAN+rVV10, optB88-vdW and RPBE."}], "agreement": {"margin": 25.0, "all methods": {"on_each_member's_sign": {"agree": 2, "disagree": 0}, "on_each_pair's_order": {"agree": 1, "disagree": 0}}, "r²SCAN+rVV10 against rev-vdW-DF2": {"on_each_member's_sign": {"agree": 2, "disagree": 0}, "on_each_pair's_order": {"agree": 1, "disagree": 0}, "mean_difference": 100.0, "mean_absolute_difference_as_percent_of_the_mean_size": 15.7, "mean_absolute_difference_in_changes_between_members_as_percent_of_their_mean_size": 44.4}, "optB88-vdW against rev-vdW-DF2": {"on_each_member's_sign": {"agree": 2, "disagree": 0}, "on_each_pair's_order": {"agree": 1, "disagree": 0}, "mean_difference": 0.0, "mean_absolute_difference_as_percent_of_the_mean_size": 3.9, "mean_absolute_difference_in_changes_between_members_as_percent_of_their_mean_size": 22.2}}}, {"quantity": "the lowest temperature at which one dose of the precursor by itself leaves a C atom a nm² in broken ligands, in K", "methods_and_checks": ["Our own mean-field simulations of thermal ALD on one face of the film, every 25 °C from 50 to 650 °C, with rate constants from plane-wave DFT: rev-vdW-DF2's structures and vibrations, and each functional's single points. Doses are 10 Pa of the precursor for 2 s and 100 Pa of each co-reactant for 10 s. optB88-vdW is close kin to rev-vdW-DF2, and RPBE has no dispersion, which can give a molecule a false barrier to landing. The model has only the film's own surface and buries free carbon only where a quantity says so, so it can miss the decomposition that ends a real window. It assumes that by-products never return, so that an uphill cycle can run, that a dose of Si or B limits itself, and that just one layer of a compound film can react in a cycle, and mixes freely. It also assumes that H and a co-reactant's own species don't crowd the precursor's, though in DFT's layers they do. Many windows rest on that, so a note gives rev-vdW-DF2's value with shared crowding where it differs. Each cycle has its own list of steps, whose choice can change a carbon-bearing precursor's growth hundreds of times, and decide whether there is any. A full layer can jam, since a step's products need their whole size in it, which can give a false lack of growth. Growth can be very sensitive to those sizes: making one residue 7% smaller cut one cycle's a hundredfold, and giving fragments that differ only in H their own sizes, in place of one, moved some onsets by over 200 K, in several functionals alike. Growth counts as the film's where it's near its composition, the precursor doesn't go on depositing with its residues, and no one foreign solid stays favoured, with over one atom a nm² of its foreign elements on the face, through all the doses (in unlimited growth, the precursor's) of the last cycle, or of most of the last ones where they swing. One usually is after some dose, so a real film may be impure. Growth doesn't count as self-limited where a longer dose of the precursor, or of a co-reactant with Al or Zn, was found to raise the deposit steeply, to several layers. All four functionals put every checked deposition from a halide, a carbonyl or RuO4 too far uphill, by about half of its enthalpy's mean size, so a lack of growth, or etching, may be false even where they agree. This model missed our pass mark against published processes (70% of each outcome right, and temperatures within 50 K, better than guessing their median and 75% in order). So did an earlier version, whose cases guided its changes. It ran at its own doses, on flat faces, and is fitted to no case, but wasn't built blind to any. Growth counted, self-limited or not, at any temperature that the paper tried, unless one foreign solid stayed favoured. The figures are rev-vdW-DF2's. Its new cases are too few for a pass. Of 6 processes that grew the metal, it grew it in 3, but all of those are just old cases with one more dose. In 6 that grew an oxide or a nitride, it grew no metal, but nothing else either. For 7 precursors, its temperatures of decomposition were a mean 219 K from the published ones (42% of the absolute temperature; +162 K with its sign), or 120 K (23%; +40 K) if their carbon can become graphite, against 85 K for guessing their median. Many of the published ones are only upper bounds, and one is disputed. On the old cases, which are no test of the changes, it grew the metal in 19 of the 24 that did (RPBE in 4, and rev-vdW-DF2 in 2 if every adsorbate crowds every other), and wrongly in 3 of the 11 that didn't. It was off by 78 K (16%; +58 K) in 18 lowest reported temperatures of growth, against 47 K for guessing, and by 267 K (50%; +255 K) in 8 of decomposition, or 126 K (24%; +37 K) with graphite, against 86 K. Temperatures outside 50 to 650 °C count as those ends, and without graphite 9 of the 15 precursors didn't decompose below 650 °C. Most of the processes that grew the metal burn the ligands of Ru, Rh or Ir, and none confirms the model's growth from a chloride, or of a silicide or an aluminide. The model also missed our pass mark on published processes for Co, Cu, Ni, Pt, W and four nitrides, with no silicide or aluminide among them. They were listed beforehand, but the model was then changed after runs on closely related cycles, and a few weren't calculated. In rev-vdW-DF2 it grew the metal in 13 of 15 that did (7 if every adsorbate crowds every other, and 4 in RPBE), though two of those were only a Cu precursor's own decomposition. The count stayed at 13 until more of nitrogen's steps were added, which made it 14, but that came after these results had been seen, so the gain is no test. It grew the metal in just 2 of 12 more that had been set aside as poorer tests. It grew a conducting nitride in 2 of 10 that did, and only from 450 °C. Of 28 that gave an oxide, another nitride or nothing, it wrongly grew the conductor in 11 (4 with that crowding), and nothing in 14. With O₂ or O₃ as the only co-reactant, all 12 processes of Co, Cu, Ni and W really gave oxides, but it gave the metal in 7. It was off by a mean 122 K (23% of the absolute temperature; +89 K with its sign) in 11 lowest reported temperatures of growth, most of all on the nitrides, against 79 K for guessing their median. In 11 temperatures of decomposition, many only bounds and none on Cu or Ni, it was off by 264 K (51%; +264 K), or 135 K (26%; +84 K) with graphite, against 66 K. Those figures count as 650 °C the 2 that didn't grow below that, and the 7 that didn't decompose (1 with graphite)."], "members": [{"member": "Mo((CH3)3CN)2(N(CH3)2)2", "note": "None up to 923 K in RPBE. Perhaps lower in rev-vdW-DF2, r²SCAN+rVV10 and optB88-vdW. The precursor's carbon has no sink in the model's main runs, so any that stays shuts the face, and limits the growth by assumption. A lack of deposition by the precursor alone, or a window's upper end, is therefore no sign that it's stable. In the other limit, if its carbon can also become graphite with no barrier, which may be too easy, the precursor alone first goes on depositing at 225 °C in rev-vdW-DF2. Only bare C atoms and chains become graphite, so any other fragments can jam the face, and delay that by over 100 K.", "rev-vdW-DF2": 323.0, "r²SCAN+rVV10": 323.0, "optB88-vdW": 323.0}, {"member": "Mo(N(CH3)2)4", "note": "Perhaps lower in rev-vdW-DF2, r²SCAN+rVV10, optB88-vdW and RPBE. The precursor's carbon has no sink in the model's main runs, so any that stays shuts the face, and limits the growth by assumption. A lack of deposition by the precursor alone, or a window's upper end, is therefore no sign that it's stable. In the other limit, if its carbon can also become graphite with no barrier, which may be too easy, the precursor alone first goes on depositing at 225 °C in rev-vdW-DF2. Only bare C atoms and chains become graphite, so any other fragments can jam the face, and delay that by over 100 K.", "rev-vdW-DF2": 323.0, "r²SCAN+rVV10": 323.0, "optB88-vdW": 323.0, "RPBE": 323.0}, {"member": "MoO2(acac)2", "note": "Perhaps lower in rev-vdW-DF2, r²SCAN+rVV10, optB88-vdW and RPBE. As the precursor lands, a ligand already lets go of much of its hold on the metal, so its binding includes that, and its first barriers aren't those of the whole molecule. Whether a search finds such a form is partly chance, and can make similar precursors' binding differ by over 2 eV. The precursor's carbon has no sink in the model's main runs, so any that stays shuts the face, and limits the growth by assumption. A lack of deposition by the precursor alone, or a window's upper end, is therefore no sign that it's stable. In the other limit, if its carbon can also become graphite with no barrier, which may be too easy, the precursor alone first goes on depositing at 475 °C in rev-vdW-DF2. Only bare C atoms and chains become graphite, so any other fragments can jam the face, and delay that by over 100 K.", "rev-vdW-DF2": 323.0, "r²SCAN+rVV10": 323.0, "optB88-vdW": 323.0, "RPBE": 323.0}], "agreement": {"margin": 25.0, "all methods but RPBE": {"on_each_member's_sign": {"agree": 3, "disagree": 0}, "on_each_pair's_order": {"agree": 0, "disagree": 0, "too_close_to_tell": 3}}, "all methods": {"on_each_member's_sign": {"agree": 3, "disagree": 0}, "on_each_pair's_order": {"agree": 0, "disagree": 0, "too_close_to_tell": 3}}, "r²SCAN+rVV10 against rev-vdW-DF2": {"on_each_member's_sign": {"agree": 3, "disagree": 0}, "on_each_pair's_order": {"agree": 0, "disagree": 0, "too_close_to_tell": 3}, "mean_difference": 0.0, "mean_absolute_difference_as_percent_of_the_mean_size": 0.0, "mean_absolute_difference_in_changes_between_members_as_percent_of_their_mean_size": null}, "optB88-vdW against rev-vdW-DF2": {"on_each_member's_sign": {"agree": 3, "disagree": 0}, "on_each_pair's_order": {"agree": 0, "disagree": 0, "too_close_to_tell": 3}, "mean_difference": 0.0, "mean_absolute_difference_as_percent_of_the_mean_size": 0.0, "mean_absolute_difference_in_changes_between_members_as_percent_of_their_mean_size": null}, "RPBE against rev-vdW-DF2": {"on_each_member's_sign": {"agree": 2, "disagree": 0}, "on_each_pair's_order": {"agree": 0, "disagree": 0, "too_close_to_tell": 1}, "mean_difference": 0.0, "mean_absolute_difference_as_percent_of_the_mean_size": 0.0, "mean_absolute_difference_in_changes_between_members_as_percent_of_their_mean_size": null}}}, {"quantity": "the lowest temperature at which the precursor by itself goes on depositing if its carbon can also become graphite with no barrier, in K", "methods_and_checks": ["Our own mean-field simulations of thermal ALD on one face of the film, every 25 °C from 50 to 650 °C, with rate constants from plane-wave DFT: rev-vdW-DF2's structures and vibrations, and each functional's single points. Doses are 10 Pa of the precursor for 2 s and 100 Pa of each co-reactant for 10 s. optB88-vdW is close kin to rev-vdW-DF2, and RPBE has no dispersion, which can give a molecule a false barrier to landing. The model has only the film's own surface and buries free carbon only where a quantity says so, so it can miss the decomposition that ends a real window. It assumes that by-products never return, so that an uphill cycle can run, that a dose of Si or B limits itself, and that just one layer of a compound film can react in a cycle, and mixes freely. It also assumes that H and a co-reactant's own species don't crowd the precursor's, though in DFT's layers they do. Many windows rest on that, so a note gives rev-vdW-DF2's value with shared crowding where it differs. Each cycle has its own list of steps, whose choice can change a carbon-bearing precursor's growth hundreds of times, and decide whether there is any. A full layer can jam, since a step's products need their whole size in it, which can give a false lack of growth. Growth can be very sensitive to those sizes: making one residue 7% smaller cut one cycle's a hundredfold, and giving fragments that differ only in H their own sizes, in place of one, moved some onsets by over 200 K, in several functionals alike. Growth counts as the film's where it's near its composition, the precursor doesn't go on depositing with its residues, and no one foreign solid stays favoured, with over one atom a nm² of its foreign elements on the face, through all the doses (in unlimited growth, the precursor's) of the last cycle, or of most of the last ones where they swing. One usually is after some dose, so a real film may be impure. Growth doesn't count as self-limited where a longer dose of the precursor, or of a co-reactant with Al or Zn, was found to raise the deposit steeply, to several layers. All four functionals put every checked deposition from a halide, a carbonyl or RuO4 too far uphill, by about half of its enthalpy's mean size, so a lack of growth, or etching, may be false even where they agree. This model missed our pass mark against published processes (70% of each outcome right, and temperatures within 50 K, better than guessing their median and 75% in order). So did an earlier version, whose cases guided its changes. It ran at its own doses, on flat faces, and is fitted to no case, but wasn't built blind to any. Growth counted, self-limited or not, at any temperature that the paper tried, unless one foreign solid stayed favoured. The figures are rev-vdW-DF2's. Its new cases are too few for a pass. Of 6 processes that grew the metal, it grew it in 3, but all of those are just old cases with one more dose. In 6 that grew an oxide or a nitride, it grew no metal, but nothing else either. For 7 precursors, its temperatures of decomposition were a mean 219 K from the published ones (42% of the absolute temperature; +162 K with its sign), or 120 K (23%; +40 K) if their carbon can become graphite, against 85 K for guessing their median. Many of the published ones are only upper bounds, and one is disputed. On the old cases, which are no test of the changes, it grew the metal in 19 of the 24 that did (RPBE in 4, and rev-vdW-DF2 in 2 if every adsorbate crowds every other), and wrongly in 3 of the 11 that didn't. It was off by 78 K (16%; +58 K) in 18 lowest reported temperatures of growth, against 47 K for guessing, and by 267 K (50%; +255 K) in 8 of decomposition, or 126 K (24%; +37 K) with graphite, against 86 K. Temperatures outside 50 to 650 °C count as those ends, and without graphite 9 of the 15 precursors didn't decompose below 650 °C. Most of the processes that grew the metal burn the ligands of Ru, Rh or Ir, and none confirms the model's growth from a chloride, or of a silicide or an aluminide. The model also missed our pass mark on published processes for Co, Cu, Ni, Pt, W and four nitrides, with no silicide or aluminide among them. They were listed beforehand, but the model was then changed after runs on closely related cycles, and a few weren't calculated. In rev-vdW-DF2 it grew the metal in 13 of 15 that did (7 if every adsorbate crowds every other, and 4 in RPBE), though two of those were only a Cu precursor's own decomposition. The count stayed at 13 until more of nitrogen's steps were added, which made it 14, but that came after these results had been seen, so the gain is no test. It grew the metal in just 2 of 12 more that had been set aside as poorer tests. It grew a conducting nitride in 2 of 10 that did, and only from 450 °C. Of 28 that gave an oxide, another nitride or nothing, it wrongly grew the conductor in 11 (4 with that crowding), and nothing in 14. With O₂ or O₃ as the only co-reactant, all 12 processes of Co, Cu, Ni and W really gave oxides, but it gave the metal in 7. It was off by a mean 122 K (23% of the absolute temperature; +89 K with its sign) in 11 lowest reported temperatures of growth, most of all on the nitrides, against 79 K for guessing their median. In 11 temperatures of decomposition, many only bounds and none on Cu or Ni, it was off by 264 K (51%; +264 K), or 135 K (26%; +84 K) with graphite, against 66 K. Those figures count as 650 °C the 2 that didn't grow below that, and the 7 that didn't decompose (1 with graphite)."], "members": [{"member": "Mo((CH3)3CN)2(N(CH3)2)2", "note": "No temperature can be given in RPBE. The precursor's carbon has no sink in the model's main runs, so any that stays shuts the face, and limits the growth by assumption. A lack of deposition by the precursor alone, or a window's upper end, is therefore no sign that it's stable. In the other limit, if its carbon can also become graphite with no barrier, which may be too easy, the precursor alone first goes on depositing at 225 °C in rev-vdW-DF2. Only bare C atoms and chains become graphite, so any other fragments can jam the face, and delay that by over 100 K.", "rev-vdW-DF2": 498.0, "r²SCAN+rVV10": 523.0, "optB88-vdW": 523.0}, {"member": "Mo(N(CH3)2)4", "note": "No temperature can be given in RPBE. Perhaps lower in optB88-vdW. With shared crowding, 323 K. The precursor's carbon has no sink in the model's main runs, so any that stays shuts the face, and limits the growth by assumption. A lack of deposition by the precursor alone, or a window's upper end, is therefore no sign that it's stable. In the other limit, if its carbon can also become graphite with no barrier, which may be too easy, the precursor alone first goes on depositing at 225 °C in rev-vdW-DF2. Only bare C atoms and chains become graphite, so any other fragments can jam the face, and delay that by over 100 K.", "rev-vdW-DF2": 498.0, "r²SCAN+rVV10": 523.0, "optB88-vdW": 323.0}, {"member": "MoO2(acac)2", "note": "As the precursor lands, a ligand already lets go of much of its hold on the metal, so its binding includes that, and its first barriers aren't those of the whole molecule. Whether a search finds such a form is partly chance, and can make similar precursors' binding differ by over 2 eV. The precursor's carbon has no sink in the model's main runs, so any that stays shuts the face, and limits the growth by assumption. A lack of deposition by the precursor alone, or a window's upper end, is therefore no sign that it's stable. In the other limit, if its carbon can also become graphite with no barrier, which may be too easy, the precursor alone first goes on depositing at 475 °C in rev-vdW-DF2. Only bare C atoms and chains become graphite, so any other fragments can jam the face, and delay that by over 100 K.", "rev-vdW-DF2": 748.0, "r²SCAN+rVV10": 773.0, "optB88-vdW": 548.0, "RPBE": 623.0}], "agreement": {"margin": 25.0, "all methods but RPBE": {"on_each_member's_sign": {"agree": 3, "disagree": 0}, "on_each_pair's_order": {"agree": 1, "disagree": 0, "too_close_to_tell": 2}}, "all methods": {"on_each_member's_sign": {"agree": 3, "disagree": 0}, "on_each_pair's_order": {"agree": 1, "disagree": 0, "too_close_to_tell": 2}}, "r²SCAN+rVV10 against rev-vdW-DF2": {"on_each_member's_sign": {"agree": 3, "disagree": 0}, "on_each_pair's_order": {"agree": 2, "disagree": 0, "too_close_to_tell": 1}, "mean_difference": 25.0, "mean_absolute_difference_as_percent_of_the_mean_size": 4.3, "mean_absolute_difference_in_changes_between_members_as_percent_of_their_mean_size": 0.0}, "optB88-vdW against rev-vdW-DF2": {"on_each_member's_sign": {"agree": 3, "disagree": 0}, "on_each_pair's_order": {"agree": 1, "disagree": 0, "too_close_to_tell": 2}, "mean_difference": -117.0, "mean_absolute_difference_as_percent_of_the_mean_size": 22.9, "mean_absolute_difference_in_changes_between_members_as_percent_of_their_mean_size": 90.0}}}, {"quantity": "the width of the film's window of self-limited growth up to 400 °C, in K (25 for each temperature in it)", "methods_and_checks": ["Our own mean-field simulations of thermal ALD on one face of the film, every 25 °C from 50 to 650 °C, with rate constants from plane-wave DFT: rev-vdW-DF2's structures and vibrations, and each functional's single points. Doses are 10 Pa of the precursor for 2 s and 100 Pa of each co-reactant for 10 s. optB88-vdW is close kin to rev-vdW-DF2, and RPBE has no dispersion, which can give a molecule a false barrier to landing. The model has only the film's own surface and buries free carbon only where a quantity says so, so it can miss the decomposition that ends a real window. It assumes that by-products never return, so that an uphill cycle can run, that a dose of Si or B limits itself, and that just one layer of a compound film can react in a cycle, and mixes freely. It also assumes that H and a co-reactant's own species don't crowd the precursor's, though in DFT's layers they do. Many windows rest on that, so a note gives rev-vdW-DF2's value with shared crowding where it differs. Each cycle has its own list of steps, whose choice can change a carbon-bearing precursor's growth hundreds of times, and decide whether there is any. A full layer can jam, since a step's products need their whole size in it, which can give a false lack of growth. Growth can be very sensitive to those sizes: making one residue 7% smaller cut one cycle's a hundredfold, and giving fragments that differ only in H their own sizes, in place of one, moved some onsets by over 200 K, in several functionals alike. Growth counts as the film's where it's near its composition, the precursor doesn't go on depositing with its residues, and no one foreign solid stays favoured, with over one atom a nm² of its foreign elements on the face, through all the doses (in unlimited growth, the precursor's) of the last cycle, or of most of the last ones where they swing. One usually is after some dose, so a real film may be impure. Growth doesn't count as self-limited where a longer dose of the precursor, or of a co-reactant with Al or Zn, was found to raise the deposit steeply, to several layers. All four functionals put every checked deposition from a halide, a carbonyl or RuO4 too far uphill, by about half of its enthalpy's mean size, so a lack of growth, or etching, may be false even where they agree. This model missed our pass mark against published processes (70% of each outcome right, and temperatures within 50 K, better than guessing their median and 75% in order). So did an earlier version, whose cases guided its changes. It ran at its own doses, on flat faces, and is fitted to no case, but wasn't built blind to any. Growth counted, self-limited or not, at any temperature that the paper tried, unless one foreign solid stayed favoured. The figures are rev-vdW-DF2's. Its new cases are too few for a pass. Of 6 processes that grew the metal, it grew it in 3, but all of those are just old cases with one more dose. In 6 that grew an oxide or a nitride, it grew no metal, but nothing else either. For 7 precursors, its temperatures of decomposition were a mean 219 K from the published ones (42% of the absolute temperature; +162 K with its sign), or 120 K (23%; +40 K) if their carbon can become graphite, against 85 K for guessing their median. Many of the published ones are only upper bounds, and one is disputed. On the old cases, which are no test of the changes, it grew the metal in 19 of the 24 that did (RPBE in 4, and rev-vdW-DF2 in 2 if every adsorbate crowds every other), and wrongly in 3 of the 11 that didn't. It was off by 78 K (16%; +58 K) in 18 lowest reported temperatures of growth, against 47 K for guessing, and by 267 K (50%; +255 K) in 8 of decomposition, or 126 K (24%; +37 K) with graphite, against 86 K. Temperatures outside 50 to 650 °C count as those ends, and without graphite 9 of the 15 precursors didn't decompose below 650 °C. Most of the processes that grew the metal burn the ligands of Ru, Rh or Ir, and none confirms the model's growth from a chloride, or of a silicide or an aluminide. The model also missed our pass mark on published processes for Co, Cu, Ni, Pt, W and four nitrides, with no silicide or aluminide among them. They were listed beforehand, but the model was then changed after runs on closely related cycles, and a few weren't calculated. In rev-vdW-DF2 it grew the metal in 13 of 15 that did (7 if every adsorbate crowds every other, and 4 in RPBE), though two of those were only a Cu precursor's own decomposition. The count stayed at 13 until more of nitrogen's steps were added, which made it 14, but that came after these results had been seen, so the gain is no test. It grew the metal in just 2 of 12 more that had been set aside as poorer tests. It grew a conducting nitride in 2 of 10 that did, and only from 450 °C. Of 28 that gave an oxide, another nitride or nothing, it wrongly grew the conductor in 11 (4 with that crowding), and nothing in 14. With O₂ or O₃ as the only co-reactant, all 12 processes of Co, Cu, Ni and W really gave oxides, but it gave the metal in 7. It was off by a mean 122 K (23% of the absolute temperature; +89 K with its sign) in 11 lowest reported temperatures of growth, most of all on the nitrides, against 79 K for guessing their median. In 11 temperatures of decomposition, many only bounds and none on Cu or Ni, it was off by 264 K (51%; +264 K), or 135 K (26%; +84 K) with graphite, against 66 K. Those figures count as 650 °C the 2 that didn't grow below that, and the 7 that didn't decompose (1 with graphite)."], "members": [{"member": "Mo((CH3)3CN)2(N(CH3)2)2", "note": "The precursor's carbon has no sink in the model's main runs, so any that stays shuts the face, and limits the growth by assumption. A lack of deposition by the precursor alone, or a window's upper end, is therefore no sign that it's stable. In the other limit, if its carbon can also become graphite with no barrier, which may be too easy, the precursor alone first goes on depositing at 225 °C in rev-vdW-DF2. Only bare C atoms and chains become graphite, so any other fragments can jam the face, and delay that by over 100 K. Near or below the simulated amounts of B*, DFT's layers rebuild the face or react, so their saturation is unsure, and a real face may go on reacting.", "rev-vdW-DF2": 0.0, "r²SCAN+rVV10": 0.0, "optB88-vdW": 0.0, "RPBE": 0.0}, {"member": "Mo(N(CH3)2)4", "note": "The precursor's carbon has no sink in the model's main runs, so any that stays shuts the face, and limits the growth by assumption. A lack of deposition by the precursor alone, or a window's upper end, is therefore no sign that it's stable. In the other limit, if its carbon can also become graphite with no barrier, which may be too easy, the precursor alone first goes on depositing at 225 °C in rev-vdW-DF2. Only bare C atoms and chains become graphite, so any other fragments can jam the face, and delay that by over 100 K. Near or below the simulated amounts of B*, DFT's layers rebuild the face or react, so their saturation is unsure, and a real face may go on reacting.", "rev-vdW-DF2": 0.0, "r²SCAN+rVV10": 0.0, "optB88-vdW": 0.0, "RPBE": 0.0}, {"member": "MoCl4", "note": "With shared crowding, 50 K. At 375 °C rev-vdW-DF2 favours solid MoCl2 after MoCl4, by 0.07 eV an atom; and B after B2H6, by 2.14 eV an atom. The model keeps such atoms on top, for another dose to remove, so a real film may be less pure, or that solid. MoCl3 leaves as fast as its vapour pressure in the model allows at 350 to 425 °C in r²SCAN+rVV10. That rate is an upper bound, and the pressure can be several powers of ten off, so any etching, onset or end of growth there is unsure. Near or below the simulated amounts of B*, DFT's layers rebuild the face or react, so their saturation is unsure, and a real face may go on reacting.", "rev-vdW-DF2": 100.0, "r²SCAN+rVV10": 0.0, "optB88-vdW": 100.0, "RPBE": 75.0}, {"member": "MoCl5", "note": "MoCl4 leaves as fast as its vapour pressure in the model allows at 75 °C in optB88-vdW. That rate is an upper bound, and the pressure can be several powers of ten off, so any etching, onset or end of growth there is unsure. Near or below the simulated amounts of B*, DFT's layers rebuild the face or react, so their saturation is unsure, and a real face may go on reacting.", "rev-vdW-DF2": 0.0, "r²SCAN+rVV10": 0.0, "optB88-vdW": 0.0, "RPBE": 0.0}, {"member": "MoF6", "note": "MoF5 leaves as fast as its vapour pressure in the model allows at 50 °C in r²SCAN+rVV10. That rate is an upper bound, and the pressure can be several powers of ten off, so any etching, onset or end of growth there is unsure. At 75 °C in RPBE the cycles don't settle, but swing, and their mean is given. Such swings need the model's uniform layer, and may not be real. Near or below the simulated amounts of B* and F*, DFT's layers rebuild the face or react, so their saturation is unsure, and a real face may go on reacting.", "rev-vdW-DF2": 0.0, "r²SCAN+rVV10": 0.0, "optB88-vdW": 0.0, "RPBE": 0.0}, {"member": "MoO2(acac)2", "note": "As the precursor lands, a ligand already lets go of much of its hold on the metal, so its binding includes that, and its first barriers aren't those of the whole molecule. Whether a search finds such a form is partly chance, and can make similar precursors' binding differ by over 2 eV. The precursor's carbon has no sink in the model's main runs, so any that stays shuts the face, and limits the growth by assumption. A lack of deposition by the precursor alone, or a window's upper end, is therefore no sign that it's stable. In the other limit, if its carbon can also become graphite with no barrier, which may be too easy, the precursor alone first goes on depositing at 475 °C in rev-vdW-DF2. Only bare C atoms and chains become graphite, so any other fragments can jam the face, and delay that by over 100 K. Near or below the simulated amounts of B*, DFT's layers rebuild the face or react, so their saturation is unsure, and a real face may go on reacting.", "rev-vdW-DF2": 0.0, "r²SCAN+rVV10": 0.0, "optB88-vdW": 0.0, "RPBE": 0.0}, {"member": "MoO2Br2", "note": "MoO2Br leaves as fast as its vapour pressure in the model allows at 525 to 550 °C in r²SCAN+rVV10; 500 to 525 °C in optB88-vdW. That rate is an upper bound, and the pressure can be several powers of ten off, so any etching, onset or end of growth there is unsure. In rev-vdW-DF2 at 250 to 650 °C the cycles leave over 1.5 units of adsorbed oxide on each nm². Its crowding is from DFT's layers, which from 5 or 6 units a nm² are two storeys of linked oxide, so a real face may go on oxidising. Those curves are unsure among O*, and any oxyhalides keep their footprints. Near or below the simulated amounts of B*, DFT's layers rebuild the face or react, so their saturation is unsure, and a real face may go on reacting.", "rev-vdW-DF2": 0.0, "r²SCAN+rVV10": 0.0, "optB88-vdW": 0.0, "RPBE": 0.0}, {"member": "MoO2Cl2", "note": "MoO2Cl or MoO3 leaves as fast as its vapour pressure in the model allows at 450 and 625 to 650 °C in rev-vdW-DF2; 500 to 550 °C in r²SCAN+rVV10; 475 to 550 °C in optB88-vdW. That rate is an upper bound, and the pressure can be several powers of ten off, so any etching, onset or end of growth there is unsure. In rev-vdW-DF2 at 125 to 650 °C the cycles leave over 1.5 units of adsorbed oxide on each nm². Its crowding is from DFT's layers, which from 5 or 6 units a nm² are two storeys of linked oxide, so a real face may go on oxidising. Those curves are unsure among O*, and any oxyhalides keep their footprints. Near or below the simulated amounts of B*, DFT's layers rebuild the face or react, so their saturation is unsure, and a real face may go on reacting.", "rev-vdW-DF2": 0.0, "r²SCAN+rVV10": 0.0, "optB88-vdW": 0.0, "RPBE": 0.0}, {"member": "MoO2I2", "note": "MoO2I or MoO3 leaves as fast as its vapour pressure in the model allows at 550 and 625 to 650 °C in rev-vdW-DF2; 550 to 650 °C in optB88-vdW. That rate is an upper bound, and the pressure can be several powers of ten off, so any etching, onset or end of growth there is unsure. In rev-vdW-DF2 MoO2I2's dose is over 10,000 times its vapour pressure at 50 to 75 °C, so it would probably just condense there. The model doesn't let it, so any growth there may be false. In rev-vdW-DF2 at 225 to 650 °C the cycles leave over 1.5 units of adsorbed oxide on each nm². Its crowding is from DFT's layers, which from 5 or 6 units a nm² are two storeys of linked oxide, so a real face may go on oxidising. Those curves are unsure among O*, and any oxyhalides keep their footprints. Near or below the simulated amounts of B*, DFT's layers rebuild the face or react, so their saturation is unsure, and a real face may go on reacting.", "rev-vdW-DF2": 0.0, "r²SCAN+rVV10": 0.0, "optB88-vdW": 0.0, "RPBE": 0.0}, {"member": "MoOCl4", "note": "With shared crowding, 0 K. At 350 °C rev-vdW-DF2 favours solid MoCl2 after MoOCl4, by 0.20 eV an atom; and B after B2H6, by 2.06 eV an atom. The model keeps such atoms on top, for another dose to remove, so a real film may be less pure, or that solid. Near or below the simulated amounts of B*, DFT's layers rebuild the face or react, so their saturation is unsure, and a real face may go on reacting.", "rev-vdW-DF2": 100.0, "r²SCAN+rVV10": 0.0, "optB88-vdW": 75.0, "RPBE": 0.0}], "agreement": {"margin": 25.0, "all methods but RPBE": {"on_each_member's_sign": {"agree": 0, "disagree": 0, "too_close_to_tell": 10}, "on_each_pair's_order": {"agree": 0, "disagree": 0, "too_close_to_tell": 45}}, "all methods": {"on_each_member's_sign": {"agree": 0, "disagree": 0, "too_close_to_tell": 10}, "on_each_pair's_order": {"agree": 0, "disagree": 0, "too_close_to_tell": 45}}, "r²SCAN+rVV10 against rev-vdW-DF2": {"on_each_member's_sign": {"agree": 0, "disagree": 0, "too_close_to_tell": 10}, "on_each_pair's_order": {"agree": 0, "disagree": 0, "too_close_to_tell": 45}, "mean_difference": -20.0, "mean_absolute_difference_as_percent_of_the_mean_size": null, "mean_absolute_difference_in_changes_between_members_as_percent_of_their_mean_size": 100.0}, "optB88-vdW against rev-vdW-DF2": {"on_each_member's_sign": {"agree": 2, "disagree": 0, "too_close_to_tell": 8}, "on_each_pair's_order": {"agree": 16, "disagree": 0, "too_close_to_tell": 29}, "mean_difference": -2.5, "mean_absolute_difference_as_percent_of_the_mean_size": null, "mean_absolute_difference_in_changes_between_members_as_percent_of_their_mean_size": 14.1}, "RPBE against rev-vdW-DF2": {"on_each_member's_sign": {"agree": 1, "disagree": 0, "too_close_to_tell": 9}, "on_each_pair's_order": {"agree": 8, "disagree": 0, "too_close_to_tell": 37}, "mean_difference": -12.5, "mean_absolute_difference_as_percent_of_the_mean_size": null, "mean_absolute_difference_in_changes_between_members_as_percent_of_their_mean_size": 67.2}}}]}